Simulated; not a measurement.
{"formula": "Fr2PtH2", "space_group": "I4/mmm", "property": "relaxed structure and formation energy", "method": {"name": "r²SCAN+rVV10", "program": "our DFT code", "known_error": "On compounds with a large volume per atom in our tests, it missed measured formation enthalpies by 0.06 eV per atom and volumes by 1.7% on average."}, "notes": ["The values with spin–orbit coupling rest on a further run, with no atom moved. All the others leave it out. In our tests on six compounds, our DFT code and VASP differed by 0.01 eV per atom on average in the coupling's effect on the formation energy.", "The hull is built from a list of measured and predicted phases of these elements, in the same method. Most of those were relaxed by a learned potential and then loosely by DFT, which in a few left the potential's cell as it was.", "The formation energy leaves out zero-point energy, which matters with so much hydrogen.", "The formation energy is relative to bcc Fr (a calculated form, as the solid has never been made), fcc Pt and H₂ molecules.", "Our list of phases has no other structure of this formula, so none was compared.", "Nearly all the compounds of Fr from which the hull is built are copies of like elements' compounds, so a missing competing phase is likelier than usual.", "Francium has no stable isotope, so this crystal is radioactive.", "The gap in r²SCAN+rVV10 is typically 20 to 30% too narrow, by our tests.", "With spin–orbit coupling a gap in r²SCAN+rVV10 is usually too narrow, so it needn't be nearer the real one than the gap without."], "structure": {"cell": {"a": 4.442, "c": 13.386}, "sites": [["Fr", "4e", 0, 0, 0.3607], ["Pt", "2a", 0, 0, 0], ["H", "4e", 0, 0, 0.1241]], "relaxed_in": "r²SCAN+rVV10", "before_relaxation": {"source": "a guess, made by putting other elements into another crystal's structure, with its cell estimated from like compounds, by learned potentials and a fit to DFT's volumes", "space_group": "I4/mmm", "cell": {"a": 4.509, "c": 13.431}, "sites": [["Fr", "4e", 0, 0, 0.3626], ["Pt", "2a", 0, 0, 0], ["H", "4e", 0, 0, 0.1263]]}}, "values": {"formation_energy_eV_per_atom": -0.345, "energy_above_hull_meV_per_atom": 0, "band_gap_eV": 1.57, "gap_is_direct": false, "least_direct_gap_eV": 1.61, "density_g_per_cm3": 8.09, "volume_Å3_per_atom": 26.42, "magnetic_order": "none", "formation_energy_with_spin_orbit_eV_per_atom": -0.328, "band_gap_with_spin_orbit_eV": 1.24, "least_direct_gap_with_spin_orbit_eV": 1.32, "dimensions_of_bonding": 3, "is_polar": false, "nearest_neighbours_Å": {"Pt–H": 1.66, "Fr–H": 3.15}, "neighbours": {"Fr": "5 H (4 at 3.15 and 1 at 3.17 Å) [FrH₅ square pyramid]", "Pt": "2 H at 1.66 Å (180° apart)", "H": "1 Pt at 1.66 Å and 5 Fr (4 at 3.15 and 1 at 3.17 Å)"}, "shortest_distances_of_other_pairs_Å": {"Fr–Pt": 3.65, "Fr–Fr": 3.73}, "lowest_mixture_of_other_formulas": [{"formula": "Fr2PtH4", "space_group": "P4_2/mnm", "share_of_atoms": 0.7, "formation_energy_eV_per_atom": -0.435, "structure_is_by_analogy": true}, {"formula": "Fr2Pt3", "space_group": "R-3m", "share_of_atoms": 0.167, "formation_energy_eV_per_atom": -0.19, "structure_is_by_analogy": true}, {"formula": "Fr", "share_of_atoms": 0.133}], "energy_above_that_mixture_meV_per_atom": -8}, "notes_on_the_results": {"notes": ["DFT reaches this structure both by itself and after a learned potential has taken the relaxation's first steps. No distortion of lower symmetry was looked for, except any that an order of spins or orbitals brings, so the crystal may be unstable against one.", "The relaxed crystal is itself among the listed phases, one built by analogy with a form of Li₂PtH₂.", "No moments survive from a start with parallel spins.", "The band gap is indirect, from the zone-boundary point k = (0.5, 0, 0.5) to a point near k = (0.44, 0, 0). At their nearest, the two edges' k-points lie 0.25 Å⁻¹ apart. The least direct gap lies at a point near k = (0.45, 0, 0.04). Here k is in the reciprocal axes of the conventional cell."]}, "run_times": {"relaxation_and_ground_state": ["The learned potential PET-MAD, first guess at the structure, which DFT may not use (5 atoms): 12 s on 4 vCPUs (AMD EPYC).", "Our DFT code, r²SCAN+rVV10 single point, 4 runs (5 atoms): from 10 s (288 k-points) to 26 s (75 k-points, spin-polarised) on 4 vCPUs (Intel Xeon), summing to 71 s.", "Our DFT code, r²SCAN+rVV10 relaxation, 3 runs (5 atoms): from 25 s (75 k-points, 2 steps) to 1.8 min (75 k-points, 11 steps) on 4 vCPUs (Intel Xeon), summing to 2.8 min.", "Our DFT code, r²SCAN+rVV10 single point with band energies, 4 runs (5 atoms, 75 k-points): from 11 s (bands at 11 k-points) to 21 s (bands at 54 k-points) on 4 vCPUs (Intel Xeon), summing to 56 s.", "Our DFT code, r²SCAN+rVV10+SOC single point with band energies (5 atoms, 75 k-points, bands at 11 k-points): 32 s on 4 vCPUs (Intel Xeon).", "Our DFT code, r²SCAN+rVV10+SOC single point with band energies (5 atoms, 75 k-points, with a search for the band edges over many further k-points): 52 s on 16 vCPUs (Intel Xeon).", "Together these used 36 vCPU-minutes."]}}